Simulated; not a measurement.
{"formula": "Cs3K2AuAs2", "space_group": "R-3m", "property": "band gap", "method": {"name": "HSE06, without phonons or spin–orbit coupling, but for the values that name the coupling", "program": "dft", "known_error": "In our tests on 150 semiconductors to which it gave 1 to 4 eV, HSE06 missed the measured gap by 0.3 eV on average, and was up to about 1 eV too narrow in ionic ones."}, "notes": ["The change that spin–orbit coupling makes to the gap is from HSE06 made self-consistent with it.", "In our tests on 16 gaps under 4 eV, HSE06 with the coupling was 0.2 eV narrower than measured on average, and it can be 1 eV narrower in an ionic crystal.", "Coordinates of k are in the reciprocal axes of the conventional cell."], "structure": {"cell": {"a": 5.971, "c": 27.47}, "sites": [["Cs", "3a", 0, 0, 0], ["Cs", "6c", 0, 0, 0.1365], ["K", "6c", 0, 0, 0.2855], ["Au", "3b", 0, 0, 0.5], ["As", "6c", 0, 0, 0.4085]], "relaxed_in": "r²SCAN+rVV10", "starting_structure": "a guess, made by putting other elements into another crystal's structure, and relaxing or resizing it with learned potentials"}, "values": {"band_gap_eV": 1.72, "gap_type": "indirect", "valence_top_at": "zone-boundary point k = (0, 0, 1.5)", "conduction_bottom_at": "Γ", "least_direct_gap_eV": 1.99, "least_direct_gap_at": "zone-boundary point k = (0, 0, 1.5)", "band_gap_with_spin_orbit_eV": 1.6, "least_direct_gap_with_spin_orbit_eV": 1.76}, "ground_state": {"method": "r²SCAN+rVV10", "program": "dft", "energy_above_hull_meV_per_atom": 0, "band_gap_eV": 1.5, "band_gap_with_spin_orbit_eV": 1.37, "magnetic_order": "none"}, "run_times": {"this_property": ["HSE06 single point with band energies, 2 runs (8 atoms): 13 s (16 k-points, bands at 1 k-point) and 30 s (64 k-points, bands at 5 k-points) on 16 vCPUs (Intel Xeon).", "HSE06+SOC single point with band energies (8 atoms, 16 k-points, bands at 1 k-point): 75 s on 16 vCPUs (Intel Xeon).", "Together these used 31 vCPU-minutes."]}}